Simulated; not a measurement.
{"property": "segregation of a dopant, solute or vacancy to a planar fault", "host": "SiC", "host_structure": "zinc-blende", "fault": "extrinsic stacking fault on (1 1 1)", "guest": "Bi on a site of Si, at a charge of +1", "series": ["Guests on sites of Si at the extrinsic stacking fault on (1 1 1) in zinc-blende SiC"], "definition": "A segregation energy is that of the cell with the guest at a site, less that with it at the reference, 11.6 Å from the fault's middle. A negative one means that the fault binds the guest. The cell has a uniform background of opposite charge, and no free carriers. The record is for this charge alone, which needn't be the stable one. The fault is polar: in r²SCAN an electron's potential energy steps by +0.253 eV across it, as the height rises towards the cation face. So a positive guest lies 0.253 eV higher anywhere below the fault, until free carriers screen the step. Its energies are shifted to count from the crystal on the other side, with the repeated cell's own field taken out. Every method takes r²SCAN's step, so they agree more than they otherwise would.", "method": "r²SCAN, with plane waves and PAW, in a fixed periodic cell of 240 sites, in which the faults lie 25 Å apart and the guest 10.7 Å from its images. The learned potential PET-MAD, which knows no charge, relaxed 24 starts, with the guest or its neighbours pushed off each site. r²SCAN relaxed every atom, from each ideal site, shaken and without symmetry. The plane waves faded out smoothly about a cutoff of 390 eV, with Gaussian smearing of 0.01 eV, and energies are taken to zero width. The k-mesh was 2×2×1, shifted off Γ. The DFT code's search for lower electronic states ran on each final structure, and included magnetic ones. HSE06 and PBEsol repeated the main sites as single points on r²SCAN's structures, at 390 and 390 eV. The structures were scaled by 1.000 for PBEsol, which brings the pure host to that functional's own volume. There is no spin–orbit coupling, and no vibration or temperature. Neighbours are listed out to 2.30 Å, or to 1.22 times the nearest one's distance if that is more.", "known_errors": "No segregation energy has been checked against a measurement. Wider or longer cells moved ten guests' energies by 0.003 eV (3%) on average, and at most by 0.019. A search with about three times the starts, and harder shakes, changed one of 32 cases drawn at random by over 0.01 eV: an interstitial H, by 0.08. None of those guests had a lone pair.", "segregation_energy_on_the_site_nearest_the_fault's_middle_eV": {"r2SCAN": 0.205, "HSE06": 0.209, "PBEsol": 0.21}, "agreement": "The methods agree on the sign. They span 0.005, or 2% of their mean size.", "lowest_site_near_the_fault": {"height_ang": 1.57, "segregation_energy_eV": {"r2SCAN": 0.055, "HSE06": 0.06, "PBEsol": 0.063}}, "sites": [{"height_ang": -0.95, "segregation_energy_eV": {"r2SCAN": 0.205, "HSE06": 0.209, "PBEsol": 0.21}, "r2SCAN": {"without_the_guest": {"stacking": "cubic", "neighbours_ang": "4 C at 1.885", "bader_charge_e": 2.9}, "neighbours_ang": "4 C at 2.135", "move_off_the_site_ang": 0.02, "bader_charge_e": 1.44, "gap_on_a_mesh_that_misses_the_band_edges_eV": 2.22}}, {"height_ang": 1.57, "segregation_energy_eV": {"r2SCAN": 0.055, "HSE06": 0.06, "PBEsol": 0.063}, "r2SCAN": {"without_the_guest": {"stacking": "hexagonal", "neighbours_ang": "3 C at 1.888, 1 C at 1.893", "bader_charge_e": 2.88}, "neighbours_ang": "4 C at 2.142", "move_off_the_site_ang": 0.01, "bader_charge_e": 1.39, "gap_on_a_mesh_that_misses_the_band_edges_eV": 2.3}}, {"height_ang": -3.47, "segregation_energy_eV": {"r2SCAN": 0.184}, "r2SCAN": {"without_the_guest": {"stacking": "hexagonal", "neighbours_ang": "3 C at 1.888, 1 C at 1.893", "bader_charge_e": 2.88}, "neighbours_ang": "4 C at 2.142", "move_off_the_site_ang": 0.0, "bader_charge_e": 1.39, "gap_on_a_mesh_that_misses_the_band_edges_eV": 2.16}}, {"height_ang": 4.09, "segregation_energy_eV": {"r2SCAN": 0.065}, "r2SCAN": {"without_the_guest": {"stacking": "cubic", "neighbours_ang": "4 C at 1.885", "bader_charge_e": 2.9}, "neighbours_ang": "4 C at 2.137", "move_off_the_site_ang": 0.02, "bader_charge_e": 1.43, "gap_on_a_mesh_that_misses_the_band_edges_eV": 2.27}}, {"height_ang": -11.01, "segregation_energy_eV": {"r2SCAN": 0.253}, "r2SCAN": {"without_the_guest": {"stacking": "cubic", "neighbours_ang": "4 C at 1.886", "bader_charge_e": 2.89}, "neighbours_ang": "4 C at 2.139", "move_off_the_site_ang": 0.0, "bader_charge_e": 1.39, "gap_on_a_mesh_that_misses_the_band_edges_eV": 2.0}}, {"height_ang": 11.64, "role": "the reference", "stands_at_eV": 0.0, "r2SCAN": {"without_the_guest": {"stacking": "cubic", "neighbours_ang": "4 C at 1.886", "bader_charge_e": 2.89}, "neighbours_ang": "4 C at 2.139", "move_off_the_site_ang": 0.0, "bader_charge_e": 1.39, "gap_on_a_mesh_that_misses_the_band_edges_eV": 2.04}}], "clean_fault_r2SCAN": {"energy_mJ_per_m2": -1.5, "expansion_along_the_normal_ang": 0.015, "volume_for_each_site_ang3": 10.34}, "perfect_crystal_r2SCAN": {"space_group": "F-43m (216)", "unstrained_cell_to_which_the_indices_refer": {"a_ang": 4.356, "b_ang": 4.356, "c_ang": 4.356, "alpha": 90.0, "beta": 90.0, "gamma": 90.0}, "bulk_modulus_at_fixed_shape_and_sites_GPa": 227, "unstrained_gap_eV": 1.72}, "structures_r2SCAN": {"about": "The atoms are those nearest the guest, in Å from it, with z along the fault's normal.", "cell_ang": [[9.241, -5.336, 0.0], [0.0, 10.671, 0.0], [0.0, 0.0, 25.167]], "at_a_height_of_-0.95_ang": ["Bi 0.000 0.000 0.000", "C 0.000 0.000 2.134", "C -1.741 -1.005 -0.723", "C 1.741 -1.005 -0.723", "C 0.000 2.010 -0.723", "C 0.000 0.000 -3.139", "Si 1.575 2.730 -0.014", "Si 3.151 -0.001 -0.014", "Si -1.577 -2.729 -0.014", "Si 1.577 -2.729 -0.014", "Si -3.151 -0.001 -0.014", "Si -1.575 2.730 -0.014", "Si 1.580 0.912 2.578", "Si 0.000 -1.824 2.578", "Si -1.580 0.912 2.578", "Si -1.581 -0.913 -2.600", "Si 1.581 -0.913 -2.600", "Si 0.000 1.826 -2.600"], "at_the_reference": ["Bi 0.000 0.000 0.000", "C 1.744 1.007 -0.718", "C 0.000 -2.014 -0.718", "C -1.744 1.007 -0.718", "C 0.000 0.000 2.142", "Si 1.578 2.729 -0.001", "Si 3.152 0.002 -0.001", "Si -1.574 -2.731 -0.001", "Si 1.574 -2.731 -0.001", "Si -3.152 0.002 -0.001", "Si -1.578 2.729 -0.001", "Si -1.579 -0.911 2.585", "Si 1.579 -0.911 2.585", "Si 0.000 1.823 2.585", "Si 1.578 0.911 -2.589", "Si 0.000 -1.822 -2.589", "Si -1.578 0.911 -2.589"]}, "run_times": ["r²SCAN relaxation of the perfect crystal, in the DFT code (2 atoms): 8 s on 8 vCPUs (AMD EPYC).", "r²SCAN relaxation of a fault, with single points of it and of the perfect crystal, in the DFT code, 2 runs (20 to 38 atoms): 52 to 78 s each on 16 vCPUs (AMD EPYC, Intel Xeon 6975P-C).", "a search of a guest's sites and forms on the learned potential PET-MAD (240 atoms): 168 s on 16 vCPUs (AMD EPYC).", "r²SCAN runs of the wide cell without a guest, in the DFT code, 2 runs (240 atoms): 12 to 117 s each on 16 vCPUs (AMD EPYC, AMD EPYC 9755).", "r²SCAN relaxation and single point of a guest at one site, in the DFT code, 6 runs (240 atoms): 141 to 465 s each on 16 vCPUs (AMD EPYC, Intel Xeon).", "HSE06 single points on r²SCAN's structures, in the DFT code (240 atoms): 1,261 s on 32 vCPUs (AMD EPYC 9755).", "PBEsol search for the perfect crystal's volume, in the DFT code (2 atoms): 3 s on 8 vCPUs (AMD EPYC).", "PBEsol single points on r²SCAN's structures, in the DFT code, 3 runs (240 atoms): 91 to 121 s each on 16 vCPUs (AMD EPYC 9755, Intel Xeon 6975P-C)."]}